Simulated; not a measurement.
{"title": "Ordered monolayers of R–COOH (R = 12,12,12-trifluorododecyl) on bare W(110)", "method": "Plane-wave PAW DFT in VASP 6.6.1, at 0 K with no vibrations. rev-vdW-DF2 relaxed the structures, and r²SCAN+rVV10, optB88-vdW and BEEF-vdW are single points on those. The three vdW-DFs use VASP's recommended PAW datasets at 500 eV, and r²SCAN+rVV10 harder ones at 600 eV. The single points have real-space projectors, a dipole correction and on a metal a finer mesh of k-points than the relaxations. Smearing is Gaussian, of 0.15 eV on a metal and otherwise 0.03, and energies are extrapolated to none. At each density, rigid molecules with extended chains were packed from random starts, the learned potential PET-MAD-S with D3 relaxed and varied the best of those, and DFT relaxed the lowest few. The free molecule is the lowest of up to four conformers, with its chain extended. A second search on the potential began from the lowest arrangements of the heads and their protons that it had found with ethyl tails.", "known_errors": "This kind of calculation missed our marks against measured monolayers, each of which was compared at its measured density, or else at the one with the lowest energy per molecule. For 33 layers the change of work function was off by 0.5 to 0.6 eV (69 to 87%, by the functional), mostly too negative, which is about as poor as guessing one value. Only 8 of those were measured from a clean face, and there rev-vdW-DF2 was off by 0.4 eV (56%). The tilts of 22 were off by 23° (109%), mostly too large. The thicknesses of 13 were off by 18%, and the densities of 18 by 19%, both mostly too small. The energies are unchecked. A second, harder search of 55 random layers found a packing over 0.1 eV lower for 3 of them, by up to 0.3 eV (16%). It moved their changes of work function, which depend strongly on the packing, by about 0.14 eV (12%) on average, and by up to 1.6 eV. Finer k-points moved 16 layers' energies by at most 0.02 eV (0.3% on average). The layer is a perfect crystal with at most three molecules in its cell, on a flat face. So small a cell can space the heads unevenly, which overstates a layer's crowding. A real layer has disordered chains, domains and pinholes, and may rebuild the face, as thiolates do on Cu, Ag and Au by binding adatoms. The search started from the stated form of the head, with acidic protons free to move, so another form may be lower. No barrier to forming the layer, or to its falling apart, was calculated. The energies leave out the entropy that a gas loses on binding, and any solvent, so they don't by themselves say which density forms. ", "face": {"name": "bare W(110)", "made": "The slab was cut from the bulk crystal, with 4 atomic layers. The lowest 2 are held at the bulk's places. It keeps the lattice constants of r²SCAN+rVV10, and was relaxed again in each layer's own cell."}, "molecule": {"formula": "C₁₃H₂₃F₃O₂", "smiles": "OC(=O)CCCCCCCCCCCC(F)(F)F", "R": "12,12,12-trifluorododecyl"}, "equation": "R–COOH → RCOO* + ½ H₂", "notation": "* marks what is on the face, and a negative energy is downhill from the clean face and the gas. A tilt is from the face's normal, and the thickness runs from the clean face's highest atom to each molecule's highest, both other than H, and is averaged over the cell's molecules. The change of work function is that of the vacuum level over the face, against that under the slab.", "layers": [{"molecules_per_nm²": 4.72, "area_per_molecule_Å²": 21.2, "molecules_in_the_cell": 1, "k_points": "9×10", "energy_of_the_equation_per_molecule_eV": {"rev-vdW-DF2": -3.18, "r²SCAN+rVV10": -3.38, "optB88-vdW": -3.63}, "energy_per_area_in_rev-vdW-DF2_eV_per_nm²": -15.0, "change_of_work_function_eV": {"rev-vdW-DF2": 0.26, "r²SCAN+rVV10": 0.15, "optB88-vdW": 0.35}, "work_function_of_the_clean_slab_eV": {"rev-vdW-DF2": 5.07, "r²SCAN+rVV10": 5.02, "optB88-vdW": 5.07, "BEEF-vdW": 5.07}, "tilt_of_each_tail_degrees": [35], "thickness_Å": 15.8, "gauche_bonds_within_the_cell's_tails": 0, "each_molecule's_bonds_to_the_face_Å": ["O–W 2.14, O–W 2.17, O–W 2.20, O–W 2.21, C–W 2.31, C–W 2.62"], "packings_relaxed_with_the_potential": 219, "DFT's_other_packings_above_it_eV_per_molecule": [0.05, 0.07, 0.19], "notes_on_the_results": {"doubts": ["A carboxylate has bent over, and binds through its carbon too, with two single C–O bonds. Its dipole is unlike the upright form's."]}}, {"molecules_per_nm²": 4.04, "area_per_molecule_Å²": 24.7, "molecules_in_the_cell": 2, "k_points": "4×9", "energy_of_the_equation_per_molecule_eV": {"rev-vdW-DF2": -3.1, "r²SCAN+rVV10": -3.28, "optB88-vdW": -3.57, "BEEF-vdW": -2.58}, "energy_per_area_in_rev-vdW-DF2_eV_per_nm²": -12.5, "change_of_work_function_eV": {"rev-vdW-DF2": -0.51, "r²SCAN+rVV10": -0.62, "optB88-vdW": -0.44, "BEEF-vdW": -0.4}, "work_function_of_the_clean_slab_eV": {"rev-vdW-DF2": 5.12, "r²SCAN+rVV10": 5.02, "optB88-vdW": 5.07, "BEEF-vdW": 5.07}, "tilt_of_each_tail_degrees": [41, 43], "thickness_Å": 15.0, "gauche_bonds_within_the_cell's_tails": 0, "each_molecule's_bonds_to_the_face_Å": ["O–W 2.15, O–W 2.16, O–W 2.19, O–W 2.19, C–W 2.25, C–W 2.64", "O–W 2.09, O–W 2.11"], "packings_relaxed_with_the_potential": 234, "DFT's_other_packings_above_it_eV_per_molecule": [0.06, 0.08, 0.13], "notes_on_the_results": {"doubts": ["A carboxylate has bent over, and binds through its carbon too, with two single C–O bonds. Its dipole is unlike the upright form's."]}}, {"molecules_per_nm²": 3.54, "area_per_molecule_Å²": 28.3, "molecules_in_the_cell": 1, "k_points": "8×8", "energy_of_the_equation_per_molecule_eV": {"rev-vdW-DF2": -3.29, "r²SCAN+rVV10": -3.44, "optB88-vdW": -3.71, "BEEF-vdW": -2.57}, "energy_per_area_in_rev-vdW-DF2_eV_per_nm²": -11.6, "change_of_work_function_eV": {"rev-vdW-DF2": -0.24, "r²SCAN+rVV10": -0.34, "optB88-vdW": -0.16, "BEEF-vdW": -0.12}, "work_function_of_the_clean_slab_eV": {"rev-vdW-DF2": 5.07, "r²SCAN+rVV10": 5.02, "optB88-vdW": 5.06, "BEEF-vdW": 5.06}, "tilt_of_each_tail_degrees": [51], "thickness_Å": 12.9, "gauche_bonds_within_the_cell's_tails": 0, "each_molecule's_bonds_to_the_face_Å": ["O–W 2.16, O–W 2.16, O–W 2.18, O–W 2.20, C–W 2.22, C–W 2.72"], "packings_relaxed_with_the_potential": 235, "DFT's_other_packings_above_it_eV_per_molecule": [0.18, 0.28], "notes_on_the_results": {"doubts": ["A carboxylate has bent over, and binds through its carbon too, with two single C–O bonds. Its dipole is unlike the upright form's."]}}], "between_the_densities": {"molecules_per_nm²_with_the_lowest_energy_per_molecule": {"rev-vdW-DF2": 3.54, "r²SCAN+rVV10": 3.54, "optB88-vdW": 3.54}, "one_density_is_within_0.05_eV_of_the_lowest_in_every_method": true, "energy_of_each_added_molecule_eV": {"from 3.54 to 4.04 per nm²": {"rev-vdW-DF2": -1.8, "r²SCAN+rVV10": -2.1, "optB88-vdW": -2.5, "BEEF-vdW": -2.6}, "from 4.04 to 4.72 per nm²": {"rev-vdW-DF2": -3.6, "r²SCAN+rVV10": -4.0, "optB88-vdW": -4.0}}, "note": "An added molecule's energy is a small difference between two layers, which magnifies their errors several times."}, "structure_of_one_layer": {"molecules_per_nm²": 4.04, "cell_Å": [[4.563, 10.325, 0.0], [-3.65, 2.581, 0.0], [0.0, 0.0, 42.0]], "atoms_Å": ["W -2.74 3.87 1.00 held", "W -1.83 5.16 3.24 held", "W -0.91 6.45 5.53", "W 0.04 7.75 7.65", "W 0.00 3.87 1.00 held", "W 0.91 5.16 3.24 held", "W 1.81 6.45 5.50", "W 2.71 7.80 7.73", "W -0.91 6.45 1.00 held", "W 0.00 7.74 3.24 held", "W 0.92 9.05 5.49", "W 1.85 10.36 7.74", "W 1.83 6.45 1.00 held", "W 2.74 7.74 3.24 held", "W 3.64 9.03 5.49", "W -3.64 2.62 7.58", "W 0.91 9.03 1.00 held", "W 1.83 10.32 3.24 held", "W -1.82 1.29 5.46", "W -0.94 2.55 7.61", "W 3.65 9.03 1.00 held", "W 0.00 0.00 3.24 held", "W -2.74 3.86 5.44", "W -1.89 5.11 7.72", "W -1.83 1.29 1.00 held", "W -0.91 2.58 3.24 held", "W 0.00 3.87 5.52", "W 0.94 5.19 7.83", "O -1.21 7.56 9.41", "C -1.59 6.22 9.65", "O -0.57 5.29 9.41", "C -2.22 6.06 11.02", "C -2.76 4.67 11.35", "C -3.00 4.52 12.85", "C -3.37 3.10 13.28", "C -3.32 2.91 14.80", "C -3.53 1.46 15.24", "C -3.33 1.25 16.74", "C -3.48 -0.21 17.17", "C -3.23 -0.42 18.66", "C -3.36 -1.87 19.11", "C -3.09 -2.03 20.61", "C -3.28 -3.44 21.10", "F -2.55 -4.33 20.35", "F -4.57 -3.87 21.04", "F -2.87 -3.59 22.39", "H -1.42 6.31 11.74", "H -3.00 6.83 11.13", "H -2.04 3.90 11.02", "H -3.70 4.48 10.78", "H -2.07 4.81 13.38", "H -3.77 5.24 13.20", "H -4.37 2.84 12.89", "H -2.66 2.40 12.81", "H -4.07 3.57 15.29", "H -2.34 3.26 15.17", "H -2.83 0.81 14.69", "H -4.55 1.13 14.96", "H -4.04 1.88 17.31", "H -2.32 1.60 17.02", "H -2.79 -0.84 16.59", "H -4.50 -0.56 16.92", "H -3.94 0.20 19.24", "H -2.22 -0.04 18.92", "H -2.64 -2.50 18.54", "H -4.37 -2.25 18.86", "H -3.76 -1.38 21.20", "H -2.06 -1.73 20.86", "O 1.59 10.44 9.81", "C 0.47 10.30 10.43", "O -0.65 10.28 9.82", "C 0.52 10.08 11.91", "C 0.25 8.60 12.24", "C 0.58 8.27 13.70", "C 0.21 6.84 14.09", "C 0.68 6.46 15.49", "C 0.21 5.08 15.95", "C 0.76 4.69 17.32", "C 0.25 3.35 17.86", "C 0.85 3.01 19.22", "C 0.33 1.71 19.82", "C 0.96 1.45 21.19", "C 0.44 0.21 21.87", "F 0.57 -0.91 21.07", "F -0.89 0.29 22.17", "F 1.09 -0.05 23.04", "H 1.51 10.38 12.27", "H -0.24 10.72 12.40", "H 0.84 7.96 11.56", "H -0.81 8.38 12.03", "H 1.67 8.42 13.87", "H 0.07 8.98 14.37", "H -0.90 6.73 14.04", "H 0.62 6.13 13.35", "H 0.34 7.22 16.22", "H 1.79 6.49 15.52", "H 0.50 4.31 15.20", "H -0.90 5.07 15.98", "H 0.52 5.49 18.05", "H 1.87 4.67 17.27", "H 0.48 2.55 17.13", "H -0.85 3.39 17.93", "H 0.65 3.84 19.92", "H 1.96 2.97 19.13", "H 0.56 0.86 19.14", "H -0.77 1.75 19.92", "H 0.78 2.29 21.88", "H 2.06 1.33 21.11"]}, "run_times": ["rev-vdW-DF2 relaxation of a molecule in VASP, with the learned potential PET-MAD-S choosing the steps, 2 runs (41 atoms): 472 to 849 s each on 32 vCPUs (AMD EPYC).", "single points of a molecule in VASP, in rev-vdW-DF2, optB88-vdW, BEEF-vdW (41 atoms): 527 s on 32 vCPUs (AMD EPYC).", "single points of a molecule in VASP, in r²SCAN+rVV10 (41 atoms): 388 s on 32 vCPUs (Intel Xeon).", "rev-vdW-DF2 relaxation of a molecule in VASP, with the learned potential PET-MAD-S choosing the steps (2 atoms): 160 s on 8 vCPUs (AMD EPYC).", "single points of a molecule in VASP, in rev-vdW-DF2, optB88-vdW, BEEF-vdW (2 atoms): 206 s on 8 vCPUs (AMD EPYC).", "single points of a molecule in VASP, in r²SCAN+rVV10 (2 atoms): 183 s on 8 vCPUs (AMD EPYC).", "search over packings with the learned potential PET-MAD-S and D3, 12 runs (22 to 56 atoms): 102 to 445 s each on 16 vCPUs (AMD EPYC, Intel Xeon).", "rev-vdW-DF2 relaxation in VASP, with the learned potential PET-MAD-S choosing the steps, 11 runs (52 to 108 atoms): 1,045 to 5,552 s each on 32 vCPUs (AMD EPYC).", "rev-vdW-DF2 relaxation in VASP, with the learned potential PET-MAD-S choosing the steps, 8 runs (12 to 28 atoms): 632 to 3,917 s each on 16 vCPUs (AMD EPYC, Intel Xeon).", "single points in VASP, in rev-vdW-DF2, optB88-vdW, BEEF-vdW, 5 runs (52 to 108 atoms): 1,810 to 5,130 s each on 32 vCPUs (AMD EPYC).", "single points in VASP, in r²SCAN+rVV10, 6 runs (12 to 108 atoms): 2,975 to 17,911 s each on 32 vCPUs (AMD EPYC, Intel Xeon).", "single points in VASP, in rev-vdW-DF2, with spin, 3 runs (52 to 108 atoms): 581 to 1,121 s each on 32 vCPUs (AMD EPYC).", "single points in VASP, in rev-vdW-DF2, optB88-vdW, BEEF-vdW, 5 runs (12 to 28 atoms): 2,171 to 5,491 s each on 16 vCPUs (AMD EPYC).", "search over packings with the learned potential PET-MAD-S and D3, 6 runs (48 to 108 atoms): 257 to 1,399 s each on 32 vCPUs (AMD EPYC, Intel Xeon)."]}